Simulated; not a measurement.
{"material": "Fm-3m CeO₂(111) on Pmn2₁ Cu₂MgSiSe₄(010)", "family": "junctions of semiconductors and insulators", "design": {"substrate": "Cu2MgSiSe4", "film": "CeO2", "fit": 1}, "method": "One abrupt interface between two stoichiometric slabs in vacuum, at 0 K, with the film strained to the substrate. Indices are on the axes of each space group's standard setting. Each crystal was relaxed beforehand in r²SCAN+rVV10 in VASP. The learned potential PET-MAD ranked its faces and endings, and with D3 chose the arrangement, and but for magnetic metals and some other magnets set the film's thinning and inner displacements and each slab's far face, which DFT holds as they are. r²SCAN+rVV10 in our DFT code (PAW, 480 eV, dipole correction) relaxed up to 6 Å on each side of the interface, and the same atoms of each slab alone, for up to three pairs of endings. The values are those of the pair with the highest work of separation less the cost of its two cuts, which is the potential's less what the bare slabs gain in DFT. Band edges are those of the unstrained bulk crystals in HSE06, plus any spin–orbit shift from r²SCAN in VASP, lined up by the atoms' potentials in each slab's middle, and followed to the interface along any field there.", "check_against_measurements": {"summary": "The valence offsets were compared with published measurements on 103 pairs, whatever face was measured, and the conduction offsets on 40, many of them derived from measured gaps. They were 0.91 and 0.93 eV off (root mean square). Half of the valence offsets were within 0.38 eV, but 19 missed by over 1 eV, and the worst by 3.9 eV. Sorted afterwards, those with a face that is said to be made neutral by a partly filled plane, or with a warning of a field, did no better than predicting no change, and those with a gap of over 6 eV were about 1.2 eV off. The work and the dipole are unchecked. About a fifth of the library was added after this comparison: most of its magnets, ordered alloys and semimetals, every crystal of over 24 atoms, and those with Pr, Nd or a noble gas.", "properties": {"valence offset": {"bar": "missed, with a mean error in a change of 0.92 eV, against a bar of 0.35 and 1.76 for predicting no change", "least_change_taken_as_resolved": "0.95 eV"}, "conduction offset": {"bar": "missed, with a mean error in a change of 0.70 eV, against a bar of 0.35 and 1.42 for predicting no change", "least_change_taken_as_resolved": "0.95 eV"}}}, "warnings": ["Nothing tests how far the two crystals would react in time, or whether this interface could be grown. Other faces, endings or oxygen contents can give very different values."], "substrate": {"formula": "Cu2MgSiSe4", "space_group": "Pmn2_1", "lattice_lengths_A": [7.916, 6.763, 6.495], "face": "(010)", "cells_in_the_ending": 1, "outer_planes_before_relaxing": "Cu₂Se₂, MgSiSe at 1.1 Å, Se at 1.3 Å", "on_the_relaxed_bare_face": "each element's outermost atom lies at a depth of 0.0 Å for Se, 0.8 Å for Cu, 1.1 Å for Si and 1.3 Å for Mg", "hse06_gap_eV": 2.12, "r2scan_rvv10_gap_without_spin_orbit_coupling_eV": 1.35, "spin_orbit_coupling_included": true, "bare_ionisation_energy_eV": 5.67, "bare_electron_affinity_eV": 3.55}, "film": {"formula": "CeO2", "space_group": "Fm-3m", "lattice_lengths_A": [5.422, 5.422, 5.422], "face": "(111)", "cells_in_the_ending": 1, "outer_planes_before_relaxing": "O, Ce at 0.8 Å, O at 1.6 Å", "on_the_relaxed_bare_face": "each element's outermost atom lies at a depth of 0.0 Å for O and 0.8 Å for Ce", "note": "The lattice lengths are the unstrained crystal's, and the bare levels the strained film's.", "hse06_gap_eV": 3.48, "r2scan_rvv10_gap_without_spin_orbit_coupling_eV": 2.23, "spin_orbit_coupling_included": true, "bare_ionisation_energy_eV": 7.24, "bare_electron_affinity_eV": 3.76}, "fit": "4 cells of CeO₂(111) on 1 of Cu₂MgSiSe₄(010), with [1-21] along [001], in 51.4 Å² and 136 atoms; the film is strained by +3.2% and −2.2% in the plane and −0.3% along its normal", "values": {"valence_offset_eV": -1.93, "conduction_offset_eV": -0.57, "work_of_separation_J_per_m2": 0.73, "shortest_distance_across_A": 1.94, "interface_dipole_eV": -0.36, "alignment": "staggered (type II), with the lower conduction edge in CeO₂ and the higher valence edge in Cu₂MgSiSe₄"}, "standard_errors": {}, "definitions": {"valence_offset_eV": "The film's valence edge less the substrate's.", "conduction_offset_eV": "The film's conduction edge less the substrate's.", "work_of_separation_J_per_m2": "The energy to part the interface into two relaxed slabs, with the film still strained.", "shortest_distance_across_A": "The shortest distance between an atom of the substrate and one of the film.", "interface_dipole_eV": "How far joining raises the film's levels against the substrate's, from where a common vacuum level puts them."}, "search": ["the learned potential PET-MAD, with D3's dispersion, relaxed 32 placings, and has a work of separation of 0.79 J/m² for this one", "Cu₂MgSiSe₄ ends, before relaxing and in one cell of its face, in Cu₂Se₂, MgSiSe at 1.1 Å, Se at 1.3 Å", "CeO₂ ends, before relaxing and in one cell of its face, in O, Ce at 0.8 Å, O at 1.6 Å"], "other_endings": [], "bonding": "shortest distance across 1.94 Å (O–Cu, the film's atom first); contacts within 1.17 times their covalent radii and 0.7 Å of both atoms' shortest: O–Cu 3.9 per nm² at 1.94 Å, Ce–Se 5.8 per nm² at 3.10–3.76 Å", "structure": {"cell_A": [[6.495, 0.0, 0.0], [0.0, 7.916, 0.0], [0.0, 0.0, 57.6]], "symbols": "Se Se Cu Cu Se Si Mg Se Se Mg Si Se Cu Cu Se Se Se Se Cu Cu Se Si Mg Se Se Mg Si Se Cu Cu Se Se Se Se Cu Cu Se Si Mg Se Se Mg Si Se Cu Cu Se Se Se Se Cu Cu Se Si Mg Se Se Mg Si Se Cu Cu Se Se O Ce O O Ce O O Ce O O Ce O O Ce O O Ce O O Ce O O Ce O O Ce O O Ce O O Ce O O Ce O O Ce O O Ce O O Ce O O Ce O O Ce O O Ce O O Ce O O Ce O O Ce O O Ce O O Ce O O Ce O", "substrate_atoms": 64, "positions_from_the_learned_potential_A": [[0.75, 1.83, 6.76], [0.75, 6.09, 6.77], [2.92, 1.98, 7.58], [2.92, 5.93, 7.59], [4.2, 7.91, 7.73], [0.03, 0.0, 7.92], [0.15, 3.96, 8.1], [4.02, 3.96, 8.21], [0.71, 0.0, 10.13], [3.3, 7.92, 10.16], [3.3, 3.96, 10.38], [1.01, 3.96, 10.52], [6.49, 1.95, 11.33], [6.49, 5.96, 11.33], [4.1, 2.12, 11.47], [4.1, 5.8, 11.47], [0.86, 1.84, 13.6], [0.86, 6.08, 13.6], [3.24, 2.0, 13.74], [3.24, 5.91, 13.74], [4.26, 0.0, 14.59], [0.06, 0.0, 14.72], [0.08, 3.96, 14.87], [3.99, 3.96, 14.93], [0.74, 0.0, 16.9], [3.33, 0.0, 16.96], [3.3, 3.96, 17.11], [1.01, 3.96, 17.24], [6.49, 1.95, 18.09], [6.49, 5.96, 18.09], [4.1, 2.12, 18.23], [4.1, 5.8, 18.23], [0.86, 1.84, 20.36], [0.86, 6.08, 20.36], [3.24, 2.0, 20.5], [3.24, 5.91, 20.5], [4.26, 0.0, 21.35], [0.06, 0.0, 21.48], [0.08, 3.96, 21.63], [3.99, 3.96, 21.69], [0.74, 0.0, 23.67], [3.33, 0.0, 23.72], [3.3, 3.96, 23.87], [1.01, 3.96, 24.0], [6.49, 1.95, 24.86], [6.49, 5.96, 24.86], [4.1, 2.12, 24.99], [4.1, 5.8, 24.99], [0.83, 1.84, 27.15], [0.83, 6.07, 27.16], [3.21, 2.0, 27.26], [3.21, 5.91, 27.26], [4.26, 7.91, 28.02], [0.04, 7.92, 28.28], [0.07, 3.96, 28.48], [3.99, 3.96, 28.35], [0.75, 0.01, 30.46], [3.3, 7.91, 30.38], [3.38, 3.96, 30.55], [1.1, 3.96, 30.81], [0.12, 1.96, 31.73], [0.13, 5.97, 31.74], [4.2, 2.09, 31.49], [4.21, 5.83, 31.49], [1.64, 0.01, 50.84], [0.47, 1.99, 50.09], [5.91, 0.01, 49.29], [0.44, 1.99, 47.78], [5.85, 0.01, 46.99], [1.52, 0.01, 46.22], [5.8, 0.01, 44.66], [1.47, 0.01, 43.88], [0.4, 1.99, 43.1], [1.47, 0.01, 41.54], [0.39, 1.99, 40.76], [5.81, 0.01, 39.98], [0.34, 1.99, 38.43], [5.76, 0.01, 37.65], [1.42, 0.01, 36.89], [5.71, 0.01, 35.34], [1.41, 0.01, 34.57], [0.3, 1.93, 33.66], [1.64, 3.96, 50.84], [0.47, 5.95, 50.09], [5.91, 3.96, 49.29], [0.44, 5.94, 47.78], [5.85, 3.97, 46.99], [1.52, 3.96, 46.22], [5.8, 3.96, 44.66], [1.47, 3.97, 43.88], [0.4, 5.94, 43.1], [1.47, 3.96, 41.54], [0.39, 5.94, 40.76], [5.81, 3.97, 39.98], [0.34, 5.94, 38.42], [5.76, 3.97, 37.65], [1.43, 3.96, 36.87], [5.75, 3.96, 35.3], [1.41, 3.96, 34.54], [0.3, 6.0, 33.66], [4.89, 1.98, 50.84], [3.72, 3.97, 50.09], [2.66, 1.99, 49.29], [3.69, 3.96, 47.78], [2.61, 1.99, 46.99], [4.77, 1.98, 46.22], [2.55, 1.99, 44.66], [4.72, 1.99, 43.88], [3.65, 3.97, 43.1], [4.72, 1.99, 41.54], [3.64, 3.97, 40.76], [2.56, 1.99, 39.98], [3.6, 3.96, 38.43], [2.5, 1.99, 37.66], [4.67, 2.0, 36.85], [2.43, 1.97, 35.35], [4.6, 1.98, 34.57], [3.47, 3.96, 33.92], [4.89, 5.94, 50.84], [3.72, 0.01, 50.09], [2.66, 5.94, 49.29], [3.69, 0.01, 47.78], [2.61, 5.95, 46.99], [4.77, 5.94, 46.22], [2.55, 5.94, 44.66], [4.72, 5.94, 43.88], [3.65, 0.01, 43.1], [4.72, 5.94, 41.54], [3.64, 0.01, 40.76], [2.56, 5.94, 39.98], [3.6, 0.01, 38.42], [2.51, 5.94, 37.66], [4.67, 5.93, 36.85], [2.43, 5.96, 35.35], [4.6, 5.96, 34.57], [3.49, 0.01, 33.83]], "relaxed_positions_A": [[0.75, 1.83, 6.76], [0.75, 6.09, 6.77], [2.92, 1.98, 7.58], [2.92, 5.93, 7.59], [4.2, 7.91, 7.73], [0.03, 0.0, 7.92], [0.15, 3.96, 8.1], [4.02, 3.96, 8.21], [0.71, 0.0, 10.13], [3.3, 7.92, 10.16], [3.3, 3.96, 10.38], [1.01, 3.96, 10.52], [6.49, 1.95, 11.33], [6.49, 5.96, 11.33], [4.1, 2.12, 11.47], [4.1, 5.8, 11.47], [0.86, 1.84, 13.6], [0.86, 6.08, 13.6], [3.24, 2.0, 13.74], [3.24, 5.91, 13.74], [4.26, 0.0, 14.59], [0.06, 0.0, 14.72], [0.08, 3.96, 14.87], [3.99, 3.96, 14.93], [0.74, 0.0, 16.9], [3.33, 0.0, 16.96], [3.3, 3.96, 17.11], [1.01, 3.96, 17.24], [6.49, 1.95, 18.09], [6.49, 5.96, 18.09], [4.1, 2.12, 18.23], [4.1, 5.8, 18.23], [0.86, 1.84, 20.36], [0.86, 6.08, 20.36], [3.24, 2.0, 20.5], [3.24, 5.91, 20.5], [4.26, 0.0, 21.35], [0.06, 0.0, 21.48], [0.08, 3.96, 21.63], [3.99, 3.96, 21.69], [0.74, 0.0, 23.67], [3.33, 0.0, 23.72], [3.3, 3.96, 23.87], [1.01, 3.96, 24.0], [6.49, 1.95, 24.86], [6.49, 5.96, 24.86], [4.1, 2.12, 24.99], [4.1, 5.8, 24.99], [0.84, 1.85, 27.16], [0.84, 6.07, 27.16], [3.22, 2.0, 27.24], [3.22, 5.92, 27.24], [4.26, 7.92, 28.02], [0.05, 7.92, 28.27], [0.07, 3.96, 28.47], [3.98, 3.96, 28.35], [0.75, 0.0, 30.49], [3.3, 7.92, 30.36], [3.37, 3.96, 30.55], [1.08, 3.96, 30.83], [0.11, 1.95, 31.78], [0.11, 5.98, 31.78], [4.19, 2.09, 31.51], [4.19, 5.83, 31.5], [1.62, 0.0, 50.87], [0.45, 1.98, 50.12], [5.89, 0.0, 49.33], [0.42, 1.98, 47.82], [5.83, 0.01, 47.03], [1.5, 0.0, 46.26], [5.77, 0.0, 44.7], [1.45, 0.01, 43.92], [0.37, 1.98, 43.14], [1.44, 0.0, 41.57], [0.37, 1.98, 40.8], [5.79, 0.0, 40.02], [0.32, 1.99, 38.46], [5.74, 0.0, 37.68], [1.4, 0.0, 36.91], [5.71, 0.0, 35.36], [1.38, 0.0, 34.59], [0.27, 1.94, 33.71], [1.62, 3.96, 50.87], [0.45, 5.94, 50.12], [5.89, 3.96, 49.33], [0.42, 5.94, 47.82], [5.83, 3.97, 47.03], [1.5, 3.96, 46.26], [5.77, 3.96, 44.7], [1.45, 3.96, 43.92], [0.37, 5.94, 43.14], [1.44, 3.96, 41.57], [0.37, 5.94, 40.8], [5.79, 3.96, 40.02], [0.32, 5.94, 38.46], [5.74, 3.96, 37.67], [1.41, 3.96, 36.9], [5.75, 3.96, 35.33], [1.38, 3.96, 34.58], [0.27, 5.98, 33.71], [4.86, 1.98, 50.87], [3.69, 3.96, 50.12], [2.64, 1.98, 49.33], [3.67, 3.96, 47.82], [2.58, 1.99, 47.03], [4.74, 1.98, 46.26], [2.53, 1.98, 44.7], [4.7, 1.98, 43.92], [3.62, 3.96, 43.14], [4.69, 1.98, 41.57], [3.61, 3.96, 40.8], [2.54, 1.98, 40.02], [3.58, 3.96, 38.46], [2.48, 1.99, 37.68], [4.64, 1.99, 36.87], [2.4, 1.97, 35.38], [4.58, 1.98, 34.58], [3.47, 3.96, 33.99], [4.86, 5.94, 50.87], [3.69, 0.01, 50.12], [2.64, 5.94, 49.33], [3.67, 0.0, 47.82], [2.58, 5.94, 47.03], [4.74, 5.94, 46.26], [2.53, 5.94, 44.7], [4.7, 5.94, 43.92], [3.62, 0.0, 43.14], [4.69, 5.94, 41.57], [3.61, 0.01, 40.8], [2.54, 5.94, 40.02], [3.58, 0.0, 38.46], [2.48, 5.94, 37.68], [4.64, 5.93, 36.87], [2.4, 5.96, 35.38], [4.58, 5.95, 34.58], [3.49, 0.0, 33.88]], "largest_force_eV_per_A": 0.011}, "run_times": ["structure search with the learned potential PET-MAD and D3 (136 atoms): 238 s on 16 vCPUs (AMD EPYC).", "r²SCAN+rVV10 potentials and edges of a bulk crystal in our DFT code (16 atoms): 14 s on 16 vCPUs (AMD EPYC).", "HSE06 band edges of a bulk crystal in our DFT code (16 atoms): 12 s on 16 vCPUs (Intel Xeon).", "r²SCAN+rVV10 potentials and edges of a bulk crystal in our DFT code (3 atoms): 14 s on 16 vCPUs (AMD EPYC).", "HSE06 band edges of a bulk crystal in our DFT code (3 atoms): 74 s on 16 vCPUs (AMD EPYC).", "r²SCAN+rVV10 relaxation of a slab in our DFT code, 3 runs (72 to 136 atoms): 453 to 12,769 s each on 16 vCPUs (AMD EPYC, Intel Xeon).", "r²SCAN+rVV10 single point of a slab in our DFT code, 2 runs (72 to 136 atoms): 417 to 7,482 s each on 16 vCPUs (AMD EPYC, Intel Xeon).", "r²SCAN+rVV10 relaxation of a slab in our DFT code (64 atoms): 89 s on 16 vCPUs (AMD EPYC).", "r²SCAN+rVV10 single point of a slab in our DFT code (64 atoms): 73 s on 16 vCPUs (AMD EPYC)."]}